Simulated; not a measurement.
{"property": "segregation of a dopant, solute or vacancy to a planar fault", "host": "Mo", "host_structure": "bcc", "fault": "top of the slip by 1/2[1 -1 1] on (1 1 0)", "guest": "Rh on a site of Mo", "series": ["Guests on sites of Mo at the top of the slip by 1/2[1 -1 1] on (1 1 0) in bcc Mo"], "definition": "A segregation energy is that of the cell with the guest at a site, less that with it at the reference, 10.1 Å from the fault's middle. A negative one means that the fault binds the guest. The crystal has slipped by 0.50 of the vector, where its energy is highest, so a negative one lowers the barrier to slip.", "method": "r²SCAN, with plane waves and PAW, in a fixed periodic cell of 120 sites, in which the faults lie 22 Å apart and the guest 8.9 Å from its images. The learned potential PET-MAD, which knows no charge, relaxed 15 starts, with the guest or its neighbours pushed off each site. r²SCAN relaxed every atom, from each ideal site, keeping each start's symmetry, with each atomic plane's centre held sideways. The plane waves faded out smoothly about a cutoff of 450 eV, with Gaussian smearing of 0.2 eV, and energies are taken to zero width. It was relaxed on 4×3×1 k-points, and its energy is on 7×6×2 (generalised). The DFT code's search for lower electronic states ran on each final structure, on the coarser mesh, and included magnetic ones. PBEsol and RPBE repeated the main sites as single points on r²SCAN's structures, at 360 and 360 eV. The structures were scaled by 0.993 for PBEsol and 1.008 for RPBE, which brings the pure host to that functional's own volume. There is no spin–orbit coupling, and no vibration or temperature. Neighbours are listed out to 3.33 Å, or to 1.22 times the nearest one's distance if that is more.", "known_errors": "These segregation energies haven't been checked against measurements. Wider or longer cells, or denser k-meshes, moved the energies of ten substitutional solutes in nonmagnetic elemental metals by 0.005 eV (5%) on average, and at most by 0.02. Larger cells weren't tried in compounds. A search with three times the starts and no symmetry changed one of 13 cases drawn at random, none of them an interstitial, by over 0.01 eV. That was Ni in TiN, by 0.06, which can leave its site in several directions. A metal's expansion is an estimate, corrected by the finer mesh's stress and a guessed stiffness, and can differ by 0.05 Å from its relaxed structure's.", "segregation_energy_on_the_site_nearest_the_fault's_middle_eV": {"r2SCAN": -0.814, "PBEsol": -0.783, "RPBE": -0.755}, "agreement": "The methods agree on the sign. They span 0.059, or 8% of their mean size.", "sites": [{"height_ang": -1.21, "segregation_energy_eV": {"r2SCAN": -0.814, "PBEsol": -0.783, "RPBE": -0.755}, "r2SCAN": {"without_the_guest": {"neighbours_ang": "2 Mo at 2.723, 4 Mo at 2.729, 2 Mo at 2.787, 2 Mo at 3.145, 2 Mo at 3.151", "bader_charge_e": -0.01}, "neighbours_ang": "2 Mo at 2.660, 2 Mo at 2.769, 1 Mo at 2.774, 1 Mo at 2.780, 1 Mo at 2.794, 1 Mo at 2.799, 2 Mo at 3.030, 1 Mo at 3.055, 1 Mo at 3.062", "move_off_the_site_ang": 0.1, "bader_charge_e": -0.94, "segregation_on_the_coarser_mesh_eV": -0.808}}, {"height_ang": -3.44, "segregation_energy_eV": {"r2SCAN": -0.231, "PBEsol": -0.208, "RPBE": -0.202}, "r2SCAN": {"without_the_guest": {"neighbours_ang": "4 Mo at 2.723, 4 Mo at 2.729, 4 Mo at 3.146, 2 Mo at 3.151", "bader_charge_e": 0.0}, "neighbours_ang": "2 Mo at 2.759, 2 Mo at 2.766, 3 Mo at 2.771, 1 Mo at 2.775, 2 Mo at 3.045, 2 Mo at 3.103, 2 Mo at 3.115", "move_off_the_site_ang": 0.02, "bader_charge_e": -0.95, "segregation_on_the_coarser_mesh_eV": -0.22}}, {"height_ang": -5.66, "segregation_energy_eV": {"r2SCAN": 0.008}, "r2SCAN": {"without_the_guest": {"neighbours_ang": "2 Mo at 2.723, 6 Mo at 2.729, 2 Mo at 3.146, 4 Mo at 3.152", "bader_charge_e": 0.0}, "neighbours_ang": "3 Mo at 2.762, 5 Mo at 2.765, 2 Mo at 3.091, 4 Mo at 3.103", "move_off_the_site_ang": 0.0, "bader_charge_e": -0.96, "segregation_on_the_coarser_mesh_eV": 0.012}}, {"height_ang": -7.89, "segregation_energy_eV": {"r2SCAN": 0.007}, "r2SCAN": {"without_the_guest": {"neighbours_ang": "8 Mo at 2.729, 6 Mo at 3.151", "bader_charge_e": 0.0}, "neighbours_ang": "4 Mo at 2.761, 1 Mo at 2.765, 3 Mo at 2.771, 2 Mo at 3.094, 3 Mo at 3.101, 1 Mo at 3.106", "move_off_the_site_ang": 0.01, "bader_charge_e": -0.95, "segregation_on_the_coarser_mesh_eV": 0.002}}, {"height_ang": -10.11, "role": "the reference", "stands_at_eV": 0.0, "r2SCAN": {"without_the_guest": {"neighbours_ang": "8 Mo at 2.729, 6 Mo at 3.151", "bader_charge_e": 0.0}, "neighbours_ang": "6 Mo at 2.764, 2 Mo at 2.769, 6 Mo at 3.099", "move_off_the_site_ang": 0.0, "bader_charge_e": -0.95}}], "change_in_the_fault's_energy_for_each_percent_of_those_sites_mJ_per_m2": {"about": "It's an estimate for dilute guests spread at random, with no segregation. One part sums the energies on the 6 atomic planes of Mo nearest the fault, and is uncertain by about 1.0, from the reference alone. The other is from the fault's own stress, as each per cent changes the lattice by −0.034%, taken as alike along all axes.", "r2SCAN": -48.1, "its_parts": {"from_the_sites": -47.4, "from_the_lattice": -0.7}}, "relaxation_volume_at_the_reference_from_the_cell's_pressure_r2SCAN_ang3": -1.6, "clean_fault_r2SCAN": {"energy_mJ_per_m2": 1555, "expansion_along_the_normal_ang": 0.18, "volume_for_each_site_ang3": 15.77}, "perfect_crystal_r2SCAN": {"space_group": "Im-3m (229)", "unstrained_cell_to_which_the_indices_refer": {"a_ang": 3.151, "b_ang": 3.151, "c_ang": 3.151, "alpha": 90.0, "beta": 90.0, "gamma": 90.0}, "bulk_modulus_at_fixed_shape_and_sites_GPa": 272}, "structures_r2SCAN": {"about": "The atoms are those nearest the guest, in Å from it, with z along the fault's normal.", "cell_ang": [[7.277, -5.145, 0.0], [1.819, 10.291, 0.0], [0.455, -1.286, 22.457]], "at_a_height_of_-1.21_ang": ["Rh 0.000 0.000 0.000", "Mo -0.927 -1.304 -2.125", "Mo 0.929 1.304 -2.124", "Mo -2.766 0.014 0.143", "Mo 2.766 -0.018 0.146", "Mo -0.931 2.609 0.135", "Mo 0.933 -2.615 0.133", "Mo 1.356 -0.024 2.443", "Mo -1.358 0.029 2.447", "Mo -1.790 1.268 -2.090", "Mo 1.794 -1.268 -2.089", "Mo -1.765 -2.492 0.105", "Mo 1.768 2.498 0.104", "Mo -0.476 -2.601 2.563", "Mo 0.479 2.605 2.562", "Mo 2.268 -2.533 2.516", "Mo -2.262 2.535 2.524", "Mo 0.003 0.001 -4.333", "Mo -0.003 3.855 -2.107", "Mo 0.004 -3.855 -2.107", "Mo -3.635 -1.282 -2.112", "Mo 3.636 1.283 -2.110", "Mo -3.633 2.578 0.078", "Mo 3.184 2.570 2.516", "Mo -3.178 -2.575 2.518", "Mo 4.099 0.013 2.546", "Mo 0.451 -1.274 4.720", "Mo -0.449 1.274 4.722"], "at_the_reference": ["Rh 0.000 0.000 0.000", "Mo -0.926 2.603 0.001", "Mo 0.922 1.305 2.254", "Mo 0.922 -2.604 0.001", "Mo -0.926 -1.305 2.255", "Mo 2.766 -0.004 -0.001", "Mo 0.923 1.305 -2.258", "Mo -0.926 -1.307 -2.257", "Mo -2.770 0.003 0.002", "Mo 1.788 -1.265 -2.192", "Mo -1.790 1.265 -2.192", "Mo 1.787 -1.266 2.192", "Mo -1.790 1.265 2.192", "Mo 1.790 2.531 0.000", "Mo -1.792 -2.531 0.000", "Mo -0.001 0.000 -4.450", "Mo 3.634 1.284 -2.227", "Mo 3.634 1.284 2.227", "Mo -0.002 3.855 -2.226", "Mo -0.002 3.856 2.226", "Mo 0.000 -3.856 -2.226", "Mo 0.000 -3.856 2.225", "Mo -3.636 -1.284 -2.227", "Mo -3.636 -1.284 2.227", "Mo -0.001 0.000 4.454", "Mo 3.637 -2.572 0.002"]}, "run_times": ["r²SCAN relaxation of the perfect crystal, in the DFT code (1 atoms): 13 s on 8 vCPUs (AMD EPYC).", "r²SCAN single points of the perfect crystal, in the DFT code (10 atoms): 82 s on 8 vCPUs (AMD EPYC).", "r²SCAN relaxations and single points along a slip, in the DFT code (10 atoms): 1,217 s on 16 vCPUs (AMD EPYC).", "a search of a guest's sites and forms on the learned potential PET-MAD (120 atoms): 30 s on 16 vCPUs (AMD EPYC).", "r²SCAN runs of the wide cell without a guest, in the DFT code, 2 runs (120 atoms): 367 to 1,211 s each on 16 vCPUs (AMD EPYC).", "r²SCAN relaxation and single point of a guest at one site, in the DFT code, 5 runs (120 atoms): 2,269 to 2,913 s each on 16 vCPUs (AMD EPYC, Intel Xeon).", "PBEsol search for the perfect crystal's volume, in the DFT code (1 atoms): 5 s on 8 vCPUs (AMD EPYC).", "PBEsol single points on r²SCAN's structures, in the DFT code, 3 runs (120 atoms): 685 to 842 s each on 16 vCPUs (AMD EPYC, Intel Xeon).", "RPBE search for the perfect crystal's volume, in the DFT code (1 atoms): 6 s on 8 vCPUs (AMD EPYC).", "RPBE single points on r²SCAN's structures, in the DFT code, 3 runs (120 atoms): 759 to 875 s each on 16 vCPUs (AMD EPYC, Intel Xeon)."]}